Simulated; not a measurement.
{"material": "amorphous Si₆₂Sc₂₂Al₁₁Ta₅ oxide", "family": "silicate, aluminate and oxynitride glasses", "design": {"Al": 11, "Mg": 0, "Sr": 0, "La": 0, "Y": 0, "Sc": 22, "Ta": 5, "Ti": 0, "nitrogen": 0}, "nominal_atomic_percent": {"Si": 21.68, "Sc": 7.69, "Al": 3.85, "Ta": 1.75, "O": 65.03}, "method": "One small cell of this glass, which a learned potential quenched from the melt. r²SCAN in the DFT code relaxed the atoms without spin, in a cell whose volume the potential had set, and HSE06 was run on the result. A gap lies between a cell's highest filled and lowest empty levels at Γ, so tail and defect states count. The formation energy is from the elements' crystals and O₂ and N₂ molecules, with no correction. The quench is many orders of magnitude faster than any real melt's, and the glass has no hydrogen or pores, so a deposited film may be denser or lighter. This composition may crystallise or unmix when it is really melted.", "check_against_measurements": "None of these values has been checked against measurements.", "atoms_in_the_cell": {"Al": 3, "O": 54, "Sc": 7, "Si": 17, "Ta": 2}, "shows_crystalline_order": false, "formation_energy_ev_per_atom": -3.105, "r2scan_gap_ev": 4.109, "hse06_gap_ev": 5.465, "relaxation": {"converged": true, "steps": 11, "energy_change_ev": -0.135, "largest_force_left_ev_per_angstrom": 0.046}, "structure_from_the_learned_potential": {"cubic_cell_side_angstrom": 10.561, "positions_angstrom": {"Al": [[4.538, 0.236, 2.289], [0.413, 0.598, 7.593], [4.388, 7.275, 5.916]], "O": [[6.369, 4.092, 8.206], [6.569, 1.619, 7.402], [9.916, 5.308, 5.98], [9.667, 4.516, 2.259], [10.294, 7.031, 2.216], [6.342, 4.553, 0.47], [6.422, 4.076, 3.159], [4.752, 9.377, 3.361], [5.56, 6.61, 1.98], [0.553, 9.54, 6.738], [1.95, 1.371, 7.818], [8.857, 10.53, 0.738], [3.173, 7.767, 0.09], [4.107, 5.956, 4.677], [6.703, 2.158, 9.992], [2.975, 8.21, 6.094], [0.532, 4.499, 8.132], [7.998, 6.376, 1.3], [3.145, 1.113, 2.771], [4.361, 2.409, 8.636], [0.984, 5.446, 10.534], [5.819, 7.858, 5.058], [0.175, 8.774, 10.458], [8.357, 6.172, 3.922], [3.101, 0.605, 9.969], [4.519, 9.671, 0.931], [1.553, 3.239, 2.269], [5.285, 6.465, 7.245], [10.29, 2.977, 4.202], [8.345, 8.844, 9.275], [0.988, 6.952, 7.291], [10.036, 3.243, 10.133], [0.28, 7.861, 4.607], [9.956, 0.415, 9.069], [3.289, 3.423, 4.144], [7.485, 9.348, 3.648], [7.919, 1.845, 5.11], [8.116, 10.149, 6.558], [8.425, 7.515, 6.304], [4.278, 3.127, 1.677], [4.718, 4.094, 6.213], [9.674, 0.357, 4.026], [2.116, 4.868, 6.106], [2.116, 3.145, 9.772], [6.054, 1.095, 2.299], [7.119, 5.241, 5.87], [2.31, 8.931, 8.487], [8.119, 2.347, 1.676], [10.206, 1.559, 6.395], [6.309, 6.994, 9.91], [1.037, 5.371, 3.727], [5.212, 9.235, 8.604], [2.157, 7.5, 2.54], [5.89, 0.06, 5.363]], "Sc": [[9.459, 9.158, 5.386], [4.045, 7.941, 1.927], [6.127, 5.862, 3.846], [6.856, 8.066, 8.35], [1.209, 7.268, 0.517], [8.751, 1.868, 10.342], [8.114, 0.449, 2.574]], "Si": [[1.707, 8.4, 7.078], [0.758, 5.409, 6.854], [3.459, 4.535, 5.272], [7.142, 0.791, 6.155], [9.492, 9.665, 10.015], [0.894, 6.986, 3.433], [6.514, 6.144, 0.667], [9.053, 5.981, 2.404], [0.771, 4.084, 9.692], [5.874, 4.961, 6.961], [2.848, 1.919, 9.018], [5.961, 2.539, 8.591], [9.587, 1.723, 4.949], [0.387, 3.977, 3.116], [8.555, 6.084, 5.618], [6.043, 9.329, 4.375], [3.055, 2.713, 2.68]], "Ta": [[3.735, 9.383, 9.68], [6.266, 3.023, 1.643]]}}, "structure_relaxed_by_dft": {"cubic_cell_side_angstrom": 10.561, "positions_angstrom": {"Al": [[4.526, 0.249, 2.303], [0.43, 0.602, 7.594], [4.4, 7.266, 5.908]], "O": [[6.398, 4.091, 8.176], [6.616, 1.579, 7.478], [9.921, 5.29, 6.012], [9.67, 4.512, 2.254], [10.283, 7.042, 2.223], [6.294, 4.586, 0.452], [6.421, 4.093, 3.096], [4.722, 9.403, 3.387], [5.55, 6.642, 1.97], [0.558, 9.528, 6.756], [1.962, 1.375, 7.813], [8.866, 10.523, 0.729], [3.172, 7.763, 0.124], [4.166, 5.934, 4.666], [6.668, 2.202, 10.029], [2.951, 8.145, 6.073], [0.596, 4.45, 8.12], [7.983, 6.366, 1.311], [3.111, 1.109, 2.773], [4.366, 2.436, 8.6], [1.006, 5.43, 10.52], [5.81, 7.888, 5.06], [0.184, 8.751, 10.431], [8.361, 6.17, 3.924], [3.164, 0.608, 9.947], [4.495, 9.671, 0.953], [1.533, 3.227, 2.28], [5.298, 6.456, 7.235], [10.275, 2.98, 4.217], [8.355, 8.871, 9.25], [0.976, 6.944, 7.335], [10.057, 3.231, 10.108], [0.269, 7.845, 4.625], [9.976, 0.423, 9.08], [3.287, 3.436, 4.125], [7.451, 9.39, 3.651], [7.902, 1.864, 5.145], [8.102, 10.133, 6.542], [8.421, 7.494, 6.32], [4.275, 3.102, 1.677], [4.712, 4.068, 6.222], [9.628, 0.368, 4.044], [2.143, 4.916, 6.092], [2.143, 3.122, 9.801], [6.042, 1.108, 2.29], [7.12, 5.228, 5.845], [2.359, 8.924, 8.459], [8.095, 2.333, 1.661], [10.184, 1.549, 6.411], [6.329, 7.01, 9.896], [1.01, 5.374, 3.729], [5.224, 9.243, 8.613], [2.143, 7.486, 2.567], [5.867, 0.093, 5.378]], "Sc": [[9.444, 9.166, 5.414], [4.009, 7.965, 1.954], [6.139, 5.842, 3.805], [6.886, 8.103, 8.346], [1.211, 7.252, 0.514], [8.763, 1.874, 10.336], [8.103, 0.444, 2.551]], "Si": [[1.706, 8.378, 7.077], [0.777, 5.405, 6.868], [3.473, 4.531, 5.261], [7.133, 0.797, 6.165], [9.516, 9.674, 10.006], [0.876, 6.99, 3.446], [6.499, 6.166, 0.655], [9.058, 5.982, 2.398], [0.808, 4.063, 9.692], [5.871, 4.957, 6.942], [2.871, 1.916, 9.005], [5.966, 2.553, 8.597], [9.561, 1.727, 4.972], [0.373, 3.973, 3.13], [8.566, 6.071, 5.62], [6.016, 9.362, 4.389], [3.04, 2.703, 2.672]], "Ta": [[3.743, 9.379, 9.684], [6.246, 3.014, 1.57]]}}, "run_times": ["a learned potential's quench at 7 K/ps in LAMMPS, 4 melts to a run, 4 runs (398 to 403 atoms): 3,270 to 4,463 s each on 4 vCPUs (AMD EPYC).", "a learned potential's quench of 6 small cells in LAMMPS (80 atoms): 206 s on 4 vCPUs (AMD EPYC).", "r²SCAN relaxation, 6 runs (77 to 83 atoms): 21 to 101 s each on 16 vCPUs (AMD EPYC, Intel Xeon).", "r²SCAN single point, 6 runs (77 to 83 atoms): 4 to 25 s each on 16 vCPUs (AMD EPYC, Intel Xeon).", "HSE06 single point, 6 runs (77 to 83 atoms): 15 to 41 s each on 16 vCPUs (AMD EPYC, Intel Xeon)."]}